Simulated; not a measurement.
{"formula": "La6RuTe5", "space_group": "C2/m", "property": "orbital make-up of the electronic states", "method": {"name": "r²SCAN+rVV10, with Löwdin's projections of the states", "program": "our DFT code", "known_error": "In our tests on 61 crystals, our DFT code and VASP agreed within 0.05 eV on a centre and 1 point on a share nine times in ten, but another choice of orbitals often changes a share by 10 to 60% of itself, and typically moves a centre by 0.1 eV, or by 0.3 for an early metal's d and 0.7 for a metal's p."}, "notes": ["Our DFT code projects the states on free atoms' orbitals, made orthogonal by Löwdin's method, and our own script averages over energy, so counts and shares are approximate.", "A shell's centre is the mean energy of the middle 80% of its filled states, over all its element's atoms, and its marks are the means around their 10% and 90% points. Its count includes its share of the bonds, so a formally empty shell has one too.", "Energies are from the Fermi level, and states are counted down to −12 eV, or −17 for La 5d, Te 5s and Te 5p. A shell may have gaps between its marks, so its centre is a mean and needn't be a level. Weight in a distant band can pull a mark far out, and the centre too.", "Densities of states are of both spins, and are converged to about 5%, except beside narrow peaks and in dips. Those at the Fermi level are averaged over about 0.1 eV, so beside a steep edge they take in its tail.", "The rest of the states lies in shells that aren't named, such as most elements' outer s, or in no orbital, as between the atoms. Most metals' empty p shells aren't projected on, so their neighbours' counts and shares take in part of that weight.", "The d shell of La is wide enough to take in part of the neighbours' states, so its weight in the filled states and at the Fermi level can be too high.", "The f shell of La is empty in the free atom, so its count is mixed in from other states, and its weight in the filled states and at the Fermi level depends much on the projection.", "These states are calculated without spin–orbit coupling, which would split Te 5p."], "caution": "The crystal's structure or ground state is in some doubt; see the notes after the results.", "values": {"filled_shells": {"La 5d": {"electrons_per_atom": 2.1, "centre_eV": -2.72, "lower_mark_eV": null, "upper_mark_eV": -0.3}, "La 4f": {"electrons_per_atom": 0.2, "centre_eV": -2.12, "lower_mark_eV": -3.8, "upper_mark_eV": -0.2}, "Ru 4d": {"electrons_per_atom": 7.3, "centre_eV": -2.09, "lower_mark_eV": -2.5, "upper_mark_eV": -1.7}, "Te 5s": {"electrons_per_atom": 1.6, "centre_eV": -11.93, "lower_mark_eV": -12.2, "upper_mark_eV": -11.7}, "Te 5p": {"electrons_per_atom": 4.5, "centre_eV": -3.65, "lower_mark_eV": -4.6, "upper_mark_eV": -2.7}}, "states_at_the_fermi_level_per_eV_per_atom": 0.47, "mean_states_per_eV_per_atom_in_ranges_from_the_fermi_level": {"−1.5 to 0 eV": 0.28, "−0.3 to 0 eV": 0.39, "0 to 0.3 eV": 0.58, "0 to 1.5 eV": 0.99}, "shares_at_the_fermi_level_percent": {"La 5d": 70, "La 4f": 10, "Ru 4d": 6, "Te 5p": 5, "the rest": 9}, "states_at_the_fermi_level_per_eV_per_atom_of_its_element": {"La 5d": 0.66, "La 4f": 0.09, "Ru 4d": 0.33, "Te 5s": 0.002, "Te 5p": 0.058}}, "structure": {"cell": {"a": 7.93, "b": 13.63, "c": 7.855, "beta": 109.49}, "sites": [["La", "4i", 0.2184, 0, 0.7666], ["La", "8j", 0.2228, 0.1486, 0.2253], ["Ru", "2a", 0, 0, 0], ["Te", "2d", 0, 0.5, 0.5], ["Te", "4g", 0, 0.3351, 0], ["Te", "4h", 0, 0.18, 0.5]], "relaxed_in": "r²SCAN+rVV10", "starting_structure": "a guess, made by putting other elements into another crystal's structure, and relaxing or resizing it with learned potentials"}, "ground_state": {"method": "r²SCAN+rVV10", "program": "our DFT code", "energy_above_hull_meV_per_atom": 0, "magnetic_order": "antiferromagnetic", "kind_of_order_is_decided_in_this_method": false}, "notes_on_the_results": {"notes": ["Part of La 5d lies far down, among the s bands, which pull its lower mark down to −7.1 eV, so that isn't given as a value.", "Within 1.5 eV of the Fermi level the density of states, per eV and atom and averaged over about 0.1 eV, is highest (2.92) at the upper end of that range. Unaveraged, it is under 0.002, as in a gap or a very light band, from about −1.22 to −0.72 eV.", "The remaining notes are on the crystal's structure and ground state.", "The magnetic order is undecided, since the lowest states are too close to rank with confidence. DFT often gives a metal weak moments that the real one lacks, so this one's may not be real."]}, "run_times": {"this_property": ["Our DFT code, r²SCAN+rVV10 single point with density of states (24 atoms, 75 k-points, 405-point k-mesh for the density of states, spin-polarised): 6.6 min on 16 vCPUs (AMD EPYC)."]}}